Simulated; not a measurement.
{"formula": "La5As4Te", "space_group": "C2/m", "property": "Bader charges", "method": {"name": "r²SCAN+rVV10, with Bader's analysis of the density", "program": "our DFT code", "known_error": "In our tests on over 100 crystals, our DFT code's and VASP's mean charges of an element differed by 0.01 e in the median, and by about 0.3 e at most, in perchlorates, where our DFT code's match a calculation with all the electrons."}, "notes": ["A Bader charge is not an oxidation state: in a salt it's usually smaller, and in an alloy it also counts how the atoms share the space.", "Our own script averages the atoms' charges, and gives any maximum of the density on a bond between two like atoms of a non-metal or metalloid to those atoms.", "Electrons between the atoms, as in an electride, count as an atom's unless the density has a maximum there.", "The values leave out spin–orbit coupling."], "values": {"mean_charges_e": {"La": 1.64, "As": -1.73, "Te": -1.31}, "mean_basin_volumes_Å3": {"La": 23.3, "As": 36.1, "Te": 41.1}}, "structure": {"cell": {"a": 14.628, "b": 4.395, "c": 10.812, "beta": 119.63}, "sites": [["La", "2a", 0, 0, 0], ["La", "4i", 0.2052, 0, 0.8121], ["La", "4i", 0.3923, 0, 0.6093], ["As", "4i", 0.2031, 0, 0.2983], ["As", "4i", 0.4026, 0, 0.1031], ["Te", "2c", 0, 0, 0.5]], "relaxed_in": "r²SCAN+rVV10", "starting_structure": "a guess, made by putting other elements into another crystal's structure, and relaxing or resizing it with learned potentials"}, "ground_state": {"method": "r²SCAN+rVV10", "program": "our DFT code", "energy_above_hull_meV_per_atom": 0, "magnetic_order": "none"}, "run_times": {"this_property": ["Our DFT code, r²SCAN+rVV10 single point with Bader charges (10 atoms, 300 k-points): 19 s on 16 vCPUs (AMD EPYC)."]}}